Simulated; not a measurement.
{"series": "Diffusion of Cr in place of Al, with one Al vacancy, along grain boundaries of IrAl (CsCl type)", "what_changes": "the boundary", "about": "These values are gathered from the members' own records, and the series may have further members that aren't given here. A pair of members is compared in the methods that have both. The methods disagree on it if two put it in opposite orders, each by more than any stated margin, and it's otherwise too close to tell if one is within that margin. Signs are counted likewise. A percentage is null where the mean size is within the margin. Agreement between methods doesn't show that they're right.", "quantities": [{"quantity": "migration barrier in the easiest direction, in eV", "methods_and_checks": ["r²SCAN forms and saddles in the DFT code, from a learned potential's search, with the other methods as single points on those structures, scaled to their own lattices. They're at 0 K, with one defect in a small periodic cell. Each migration barrier counts from the lowest state in its own cell, so a boundary that binds the mover can have a higher one than the crystal and still carry more. A migration barrier leaves out the cost of forming the defect. Antisites weren't sought beside a guest, while one of the host's own defects stands for any small group that was found with that atom less or more. Too few measurements could be compared to pass or fail our migration barriers in conducting compounds. The mean error of r²SCAN was 1.56 eV for 3 loosely measured activation energies of guests in films of TiN (205% of their size, with all of ours too high). Such measurements disagree widely, and a film may have open gaps between its grains."], "members": [{"member": "Σ3 (112)[1-10] symmetric tilt boundary", "r²SCAN": 2.74, "PBEsol": 2.74, "RPBE": 2.46}, {"member": "Σ5 (310)[001] symmetric tilt boundary", "r²SCAN": 1.34, "PBEsol": 1.29, "RPBE": 1.21}, {"member": "Σ3 (111)[1-10] symmetric tilt boundary", "r²SCAN": 1.36, "PBEsol": 1.43, "RPBE": 1.21}], "agreement": {"margin": 0.05, "PBEsol against r²SCAN": {"on_each_member's_sign": {"agree": 3, "disagree": 0}, "on_each_pair's_order": {"agree": 2, "disagree": 0, "too_close_to_tell": 1}, "mean_difference": 0.00667, "mean_absolute_difference_as_percent_of_the_mean_size": 2.2, "mean_absolute_difference_in_changes_between_members_as_percent_of_their_mean_size": 8.6}, "RPBE against r²SCAN": {"on_each_member's_sign": {"agree": 3, "disagree": 0}, "on_each_pair's_order": {"agree": 2, "disagree": 0, "too_close_to_tell": 1}, "mean_difference": -0.187, "mean_absolute_difference_as_percent_of_the_mean_size": 10.3, "mean_absolute_difference_in_changes_between_members_as_percent_of_their_mean_size": 10.7}}}, {"quantity": "segregation energy of the lowest state, in eV (negative where it's bound)", "methods_and_checks": ["r²SCAN forms and saddles in the DFT code, from a learned potential's search, with the other methods as single points on those structures, scaled to their own lattices. They're at 0 K, with one defect in a small periodic cell. Each migration barrier counts from the lowest state in its own cell, so a boundary that binds the mover can have a higher one than the crystal and still carry more. A migration barrier leaves out the cost of forming the defect. Antisites weren't sought beside a guest, while one of the host's own defects stands for any small group that was found with that atom less or more. Too few measurements could be compared to pass or fail our migration barriers in conducting compounds. The mean error of r²SCAN was 1.56 eV for 3 loosely measured activation energies of guests in films of TiN (205% of their size, with all of ours too high). Such measurements disagree widely, and a film may have open gaps between its grains. The perfect crystal's energy, from which a segregation energy counts, is corrected to a cell of 432 sites, by r²SCAN's change there, in every method. "], "members": [{"member": "Σ3 (112)[1-10] symmetric tilt boundary", "r²SCAN": 0.3, "PBEsol": 0.36, "RPBE": 0.36}, {"member": "Σ5 (310)[001] symmetric tilt boundary"}, {"member": "Σ3 (111)[1-10] symmetric tilt boundary"}]}, {"quantity": "migration barrier in the easiest direction less the perfect crystal's, in eV", "methods_and_checks": ["r²SCAN forms and saddles in the DFT code, from a learned potential's search, with the other methods as single points on those structures, scaled to their own lattices. They're at 0 K, with one defect in a small periodic cell. Each migration barrier counts from the lowest state in its own cell, so a boundary that binds the mover can have a higher one than the crystal and still carry more. A migration barrier leaves out the cost of forming the defect. Antisites weren't sought beside a guest, while one of the host's own defects stands for any small group that was found with that atom less or more. Too few measurements could be compared to pass or fail our migration barriers in conducting compounds. The mean error of r²SCAN was 1.56 eV for 3 loosely measured activation energies of guests in films of TiN (205% of their size, with all of ours too high). Such measurements disagree widely, and a film may have open gaps between its grains."], "members": [{"member": "Σ3 (112)[1-10] symmetric tilt boundary", "r²SCAN": -0.82, "PBEsol": -0.85, "RPBE": -0.77}, {"member": "Σ5 (310)[001] symmetric tilt boundary", "r²SCAN": -2.23, "PBEsol": -2.3, "RPBE": -2.02}, {"member": "Σ3 (111)[1-10] symmetric tilt boundary", "r²SCAN": -2.2, "PBEsol": -2.16, "RPBE": -2.02}], "agreement": {"margin": 0.05, "PBEsol against r²SCAN": {"on_each_member's_sign": {"agree": 3, "disagree": 0}, "on_each_pair's_order": {"agree": 2, "disagree": 0, "too_close_to_tell": 1}, "mean_difference": -0.02, "mean_absolute_difference_as_percent_of_the_mean_size": 2.7, "mean_absolute_difference_in_changes_between_members_as_percent_of_their_mean_size": 7.8}, "RPBE against r²SCAN": {"on_each_member's_sign": {"agree": 3, "disagree": 0}, "on_each_pair's_order": {"agree": 2, "disagree": 0, "too_close_to_tell": 1}, "mean_difference": 0.147, "mean_absolute_difference_as_percent_of_the_mean_size": 8.4, "mean_absolute_difference_in_changes_between_members_as_percent_of_their_mean_size": 11.3}}}, {"quantity": "activation energy of that mover's dilute flux in the easiest direction less the perfect crystal's, in eV (with the segregation energy counted)", "methods_and_checks": ["r²SCAN forms and saddles in the DFT code, from a learned potential's search, with the other methods as single points on those structures, scaled to their own lattices. They're at 0 K, with one defect in a small periodic cell. Each migration barrier counts from the lowest state in its own cell, so a boundary that binds the mover can have a higher one than the crystal and still carry more. A migration barrier leaves out the cost of forming the defect. Antisites weren't sought beside a guest, while one of the host's own defects stands for any small group that was found with that atom less or more. Too few measurements could be compared to pass or fail our migration barriers in conducting compounds. The mean error of r²SCAN was 1.56 eV for 3 loosely measured activation energies of guests in films of TiN (205% of their size, with all of ours too high). Such measurements disagree widely, and a film may have open gaps between its grains. The perfect crystal's energy, from which a segregation energy counts, is corrected to a cell of 432 sites, by r²SCAN's change there, in every method. "], "members": [{"member": "Σ3 (112)[1-10] symmetric tilt boundary", "PBEsol": -0.48, "RPBE": -0.41}, {"member": "Σ5 (310)[001] symmetric tilt boundary"}, {"member": "Σ3 (111)[1-10] symmetric tilt boundary"}]}]}